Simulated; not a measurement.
{"title": "Al (adatom) + Si (top layer) → Al (top layer) + Si (adatom), on Si(001)-2×1", "sort": "incorporation of an adatom", "process": "epitaxy on Si from the vapour, or its doping, pretreatment or contamination", "equation": "Al (adatom) + Si (top layer) → Al (top layer) + Si (adatom)", "surface": "Si(001)-2×1: rows of dimers, eight to a cell. It is clean.", "series": [{"series": "incorporation of an adatom, as the dopant changes (crystal: Si; face: (001)-2×1; cover: none)", "what_changes": "the dopant", "here": "Al"}, {"series": "incorporation of an adatom, as the crystal changes (dopant: Al; face: (001)-2×1; cover: none)", "what_changes": "the crystal", "here": "Si"}, {"series": "incorporation of an adatom, as the strain changes (dopant: Al; crystal: Si; face: (001)-2×1; cover: none)", "what_changes": "the strain", "here": "none"}, {"series": "incorporation of an adatom, as the top layers change (dopant: Al; crystal: Si; face: (001)-2×1; cover: none)", "what_changes": "the top layers", "here": "the crystal's own"}], "method": {"slab": "The slab has 7 atomic layers, and was built at the bulk's r²SCAN+rVV10 lattice constants. Its lowest two layers are held, as is the underside's ending of H. The top's reconstruction and cover were chosen, and weren't tested against others. For this record DFT relaxed all but the 64 held atoms of the slab's 145 (AlSi₁₁₂H₃₂), in a periodic cell of 15.37 by 15.37 Å at 90° (2.36 nm²) that is 25 Å high.", "dft": "Plane-wave PAW DFT in our DFT code, with a cutoff of 510 eV (around which the plane waves fade out), the single k-point (0.25, 0.25), Gaussian smearing of 0.02 eV and a dipole correction. Structures were converged on r²SCAN+rVV10's own forces, to 0.03 eV/Å unless a doubt says otherwise, by our optimiser, in which a learned potential only chooses the next point. Each energy is then a single point with a search for lower electronic states, magnetic ones included. The values in HSE06-D3(BJ), rev-vdW-DF2 and RPBE are such single points on r²SCAN+rVV10's structures, and not those methods' own minima or saddles. RPBE has no dispersion term, so can put a state that dispersion binds, as it does a large adsorbed molecule, far too high.", "search": "Where a state's sites or forms were searched, that was done with the potential PET-MAD (PET-MAD-S 1.6, learned from r²SCAN without spin), with D3(BJ) added. DFT relaxed the lowest few, and its lowest is given, passing over any that were seen to have split or swapped atoms. A lower form may exist.", "warnings": "The optimiser's points go through the program's interface for dynamics, which can warn of a trajectory's energy whenever the search jumps to an unrelated structure. A real change of electronic state at a given structure shows against its single point, and is then listed as a doubt."}, "known_errors": ["This sort of energy hasn't been checked against measurements.", "On our structures, mostly of non-metals, VASP's single points repeated 133 of r²SCAN+rVV10's barriers to 0.008 eV on average (1% of their mean size), and 159 reaction energies to 0.012 eV (1%). A finer k-mesh moved such values by under 0.01 eV on average (under 1%), and by 0.17 eV at most.", "Energies are electronic ones, extrapolated to no smearing, with no zero-point, thermal or entropy terms and no spin–orbit coupling. They hold for this slab and coverage, and the slab's size wasn't varied for this case."], "values": [{"quantity": "incorporation energy", "definition": "The change in energy as an adatom of Al and one Si atom of the top layer swap roles, which is negative where that is favoured. Each adatom is in the lowest place that was found near the site, other than those in which it enters the lattice, which can be lower. No path between the two was calculated.", "eV": {"r²SCAN+rVV10": -0.1, "HSE06-D3(BJ)": -0.12, "rev-vdW-DF2": 0.01, "RPBE": 0.01}, "agreement": "The slab's 3 methods with dispersion lie on both sides of zero, and span 0.13 eV."}], "notes": ["HSE06-D3(BJ)'s values are less sure, since the program warned of the state “Al as an adatom” and the state “Al in the top layer, and the Si atom that it displaced as an adatom nearby” (dispersion reference change)."], "states": {"about": "All of these are r²SCAN+rVV10's, unless a key names another method. An atom's number is its place in the cell, and a bonded neighbour is any atom within about 1.3 times the sum of the covalent radii, which at a saddle can be a mere contact. Bader's charges are left out where their basins were doubtful, and on a slab with covalent bonds between like atoms, where their signs can mislead. Löwdin's are on another scale, and are too positive by the electrons that their orbitals miss, as their mean shows. Atoms' moments are Hirshfeld's. A slab's gap and edges are those of the whole thin slab at its k-points, surface states and underside included, so they aren't the material's own. Those points omit Γ, so they can overstate even the slab's gap, and serve only to compare states. The dipole is the whole cell's, and is positive where its positive end is on top.", "each": [{"state": "Al as an adatom", "formula": "AlSi₁₁₂H₃₂", "forms_relaxed_by_dft": 8, "bonded_neighbours_Å": {"Al145": "Si11 2.47, Si7 2.47, Si23 2.77", "Si11": "Si27 2.36, Si23 2.38, Si12 2.45, Al145 2.47"}, "loewdin_charges_e": {"Al145": 0.34, "Si11": 0.03, "mean of all atoms": 0.04}, "moments_muB": {"cell": 1.0, "Si8": 0.56}, "gap_eV": {"r²SCAN+rVV10": 0.47, "HSE06-D3(BJ)": 0.82}, "band_edges_from_the_vacuum_eV": {"r²SCAN+rVV10": {"highest_filled": -5.05, "lowest_empty": -4.57}, "HSE06-D3(BJ)": {"highest_filled": -5.18, "lowest_empty": -4.35}}, "dipole_e_Å": -0.12, "positions_Å": "Si7 8.48 3.91 14.90; Si11 8.58 7.67 14.82; Si12 10.98 7.64 15.33; Si23 7.85 5.78 13.57; Si27 7.80 9.67 13.84; Al145 7.93 5.84 16.34"}, {"state": "Al in the top layer, and the Si atom that it displaced as an adatom nearby", "formula": "AlSi₁₁₂H₃₂", "forms_relaxed_by_dft": 8, "bonded_neighbours_Å": {"Si145": "Si16 2.36, Si12 2.39, Si28 2.43", "Al11": "Si27 2.39, Si23 2.40, Si12 2.43"}, "loewdin_charges_e": {"Si145": 0.03, "Al11": 0.31, "mean of all atoms": 0.04}, "moments_muB": {"cell": 1.0, "Si15": 0.55}, "gap_eV": {"r²SCAN+rVV10": 0.54, "HSE06-D3(BJ)": 0.89}, "band_edges_from_the_vacuum_eV": {"r²SCAN+rVV10": {"highest_filled": -5.13, "lowest_empty": -4.59}, "HSE06-D3(BJ)": {"highest_filled": -5.26, "lowest_empty": -4.37}}, "dipole_e_Å": -0.17, "positions_Å": "Al11 8.63 7.73 14.69; Si12 11.01 7.82 15.14; Si16 10.74 11.37 15.03; Si23 7.72 5.69 13.80; Si27 7.65 9.70 13.76; Si28 11.48 9.57 13.55; Si145 12.24 9.75 15.85"}]}, "run_times": ["relaxations with the learned potential PET-MAD and D3(BJ), 2 runs (145 atoms): 215 to 1,019 s each on 8 vCPUs (AMD EPYC, Intel Xeon).", "r²SCAN+rVV10 relaxation in our DFT code, with the learned potential PET-MAD choosing the steps, 16 runs (145 atoms): 204 to 1,566 s each on 16 vCPUs (AMD EPYC, Intel Xeon).", "r²SCAN+rVV10 single point in our DFT code, with a search for lower electronic states, 16 runs (145 atoms): 110 to 505 s each on 16 vCPUs (AMD EPYC).", "rev-vdW-DF2 single point in our DFT code, with a search for lower electronic states, 2 runs (145 atoms): 158 to 170 s each on 16 vCPUs (AMD EPYC).", "RPBE single point in our DFT code, with a search for lower electronic states, 2 runs (145 atoms): 123 to 144 s each on 16 vCPUs (AMD EPYC).", "HSE06-D3(BJ) single point in our DFT code, with a search for lower electronic states, 2 runs (145 atoms): 20 to 21 s each on one H200."]}